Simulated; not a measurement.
{"formula": "CuCr4Se8", "space_group": "F-43m", "property": "orbital make-up of the electronic states", "method": {"name": "r²SCAN, with Löwdin's projections of the states", "program": "our DFT code", "known_error": "In our tests on 61 crystals, our DFT code and VASP agreed within 0.05 eV on a centre and 1 point on a share nine times in ten, but another choice of orbitals often changes a share by 10 to 60% of itself, and typically moves a centre by 0.1 eV, or by 0.3 for an early metal's d and 0.7 for a metal's p."}, "notes": ["Our DFT code projects the states on free atoms' orbitals, made orthogonal by Löwdin's method, and our own script averages over energy, so counts and shares are approximate.", "A shell's centre is the mean energy of the middle 80% of its filled states, over all its element's atoms, and its marks are the means around their 10% and 90% points. Its count includes its share of the bonds, so a formally empty shell has one too.", "Energies are from the Fermi level, and states are counted down to −12 eV, or −17 for Cr 3d and Se 4p. A shell may have gaps between its marks, so its centre is a mean and needn't be a level. Weight in a distant band can pull a mark far out, and the centre too.", "Densities of states are of both spins, and are converged to about 5%, except beside narrow peaks and in dips. Those at the Fermi level are averaged over about 0.1 eV, so beside a steep edge they take in its tail.", "The rest of the states lies in shells that aren't named, such as most elements' outer s, or in no orbital, as between the atoms. Most metals' empty p shells aren't projected on, so their neighbours' counts and shares take in part of that weight.", "These states are calculated without spin–orbit coupling, which would split Se 4p.", "The remaining notes are on the crystal's structure and ground state.", "Without a U, r²SCAN can turn an insulating sulfide or selenide with moments into a metal, as r²SCAN did GaV₄S₈ in our tests, though most such metals had no gap in HSE06 either.", "r²SCAN can give a metal moments that are too large, or that the real one lacks, and can choose the wrong order."], "values": {"filled_shells": {"Cu 3d": {"electrons_per_atom": 9.6, "centre_eV": -2.34, "lower_mark_eV": -3.7, "upper_mark_eV": -1.0}, "Cr 3d": {"electrons_per_atom": 4.8, "centre_eV": -1.94, "lower_mark_eV": -4.7, "upper_mark_eV": -0.6}, "Se 4p": {"electrons_per_atom": 4.5, "centre_eV": -2.69, "lower_mark_eV": -4.7, "upper_mark_eV": -0.7}}, "states_at_the_fermi_level_per_eV_per_atom": 0.42, "mean_states_per_eV_per_atom_in_ranges_from_the_fermi_level": {"−1.5 to 0 eV": 1.03, "−0.3 to 0 eV": 0.56, "0 to 0.3 eV": 0.21, "0 to 1.5 eV": 0.16}, "shares_at_the_fermi_level_percent": {"Se 4p": 60, "Cr 3d": 28, "Cu 3d": 8, "the rest": 4}, "states_at_the_fermi_level_per_eV_per_atom_of_its_element": {"Cu 3d": 0.43, "Cr 3d": 0.38, "Se 4p": 0.4}}, "structure": {"cell": {"a": 10.24}, "sites": [["Cu", "4a", 0, 0, 0], ["Cr", "16e", 0.3808, 0.3808, 0.3808], ["Se", "16e", 0.1325, 0.1325, 0.1325], ["Se", "16e", 0.6226, 0.6226, 0.6226]], "relaxed_in": "r²SCAN", "starting_structure": "a guess, made by putting other elements into a known structure and scaling its cell"}, "ground_state": {"method": "r²SCAN", "program": "our DFT code", "energy_above_hull_meV_per_atom": 22, "magnetic_order": "ferromagnetic"}, "notes_on_the_results": {"notes": ["Within 1.5 eV of the Fermi level the density of states, per eV and atom and averaged over about 0.1 eV, is highest (1.70) at −1.30 eV. Unaveraged, it is under 0.002, as in a gap or a very light band, from about +0.88 to +1.28 eV."]}, "run_times": {"this_property": ["Our DFT code, r²SCAN single point with density of states (13 atoms, 6×6×6 k-mesh, 11×11×11 k-mesh for the density of states, spin-polarised): 2.3 min on 16 vCPUs (Intel Xeon)."]}}